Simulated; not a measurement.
{"material": "R3c BiAlO₃(11-20) on F-43m SiC(110)", "family": "junctions of semiconductors and insulators", "design": {"substrate": "SiC", "film": "BiAlO3", "fit": 1}, "method": "One abrupt interface between two stoichiometric slabs in vacuum, at 0 K, with the film strained to the substrate. Indices are on the axes of each space group's standard setting. Each crystal was relaxed beforehand in r²SCAN+rVV10 in VASP. The learned potential PET-MAD ranked its faces and endings, and with D3 chose the arrangement, and but for magnetic metals and some other magnets set the film's thinning and inner displacements and each slab's far face, which DFT holds as they are. r²SCAN+rVV10 in our DFT code (PAW, 480 eV, dipole correction) relaxed up to 6 Å on each side of the interface, and the same atoms of each slab alone, for up to three pairs of endings. The values are those of the pair with the highest work of separation less the cost of its two cuts, which is the potential's less what the bare slabs gain in DFT. Band edges are those of the unstrained bulk crystals in HSE06, plus any spin–orbit shift, lined up by the atoms' potentials in each slab's middle, and followed to the interface along any field there. The spin–orbit shifts of BiAlO₃ are HSE06's own, on that build. They're how far the whole zone's edges move, against the mean potential, when the coupling is turned on.", "check_against_measurements": {"summary": "The valence offsets were compared with published measurements on 103 pairs, whatever face was measured, and the conduction offsets on 40, many of them derived from measured gaps. They were 0.91 and 0.93 eV off (root mean square). Half of the valence offsets were within 0.38 eV, but 19 missed by over 1 eV, and the worst by 3.9 eV. Sorted afterwards, those with a face that is said to be made neutral by a partly filled plane, or with a warning of a field, did no better than predicting no change, and those with a gap of over 6 eV were about 1.2 eV off. The work and the dipole are unchecked. About a fifth of the library was added after this comparison: most of its magnets, ordered alloys and semimetals, every crystal of over 24 atoms, and those with Pr, Nd or a noble gas.", "properties": {"valence offset": {"bar": "missed, with a mean error in a change of 0.92 eV, against a bar of 0.35 and 1.76 for predicting no change", "least_change_taken_as_resolved": "0.95 eV"}, "conduction offset": {"bar": "missed, with a mean error in a change of 0.70 eV, against a bar of 0.35 and 1.42 for predicting no change", "least_change_taken_as_resolved": "0.95 eV"}}}, "known_limit": "Our DFT code often warns that a k-mesh, which is shifted off Γ, lacks the crystal's symmetry. For 107 bulk crystals with that warning, the HSE06 gaps were within 0.1 eV of VASP's. Its effect on the slabs is untested.", "warnings": ["Nothing tests how far the two crystals would react in time, or whether this interface could be grown. Other faces, endings or oxygen contents can give very different values."], "caution": "Some of these results are doubtful; see the notes after them.", "substrate": {"formula": "SiC", "space_group": "F-43m", "lattice_lengths_A": [4.35, 4.35, 4.35], "face": "(110)", "cells_in_the_ending": 1, "outer_planes_before_relaxing": "SiC, SiC at 1.5 Å", "on_the_relaxed_bare_face": "each element's outermost atom lies at a depth of 0.0 Å for C and 0.2 Å for Si", "hse06_gap_eV": 2.22, "r2scan_rvv10_gap_without_spin_orbit_coupling_eV": 1.68, "spin_orbit_coupling_included": false, "bare_ionisation_energy_eV": 6.72, "bare_electron_affinity_eV": 4.49}, "film": {"formula": "BiAlO3", "space_group": "R3c", "lattice_lengths_A": [5.351, 5.351, 13.242], "face": "(11-20)", "cells_in_the_ending": 1, "outer_planes_before_relaxing": "O₂, Bi₂Al₂O at 1.2 Å, O at 1.5 Å, O₄ at 2.6 Å (the cut goes through a plane of O₄, and leaves it partly filled, with O₂)", "on_the_relaxed_bare_face": "each element's outermost atom lies at a depth of 0.0 Å for O, 0.8 Å for Bi and 1.1 Å for Al", "note": "The lattice lengths are the unstrained crystal's, and the bare levels the strained film's.", "hse06_gap_eV": 3.56, "r2scan_rvv10_gap_without_spin_orbit_coupling_eV": 3.33, "spin_orbit_coupling_included": true, "bare_ionisation_energy_eV": null, "bare_electron_affinity_eV": null}, "fit": "1 cell of BiAlO₃(11-20) on 3 of SiC(110), with [1-10-1] along [1-1-2], in 40.1 Å² and 142 atoms; the film is strained by −0.4% and −1.4% in the plane and +0.5% along its normal", "values": {"valence_offset_eV": -1.89, "conduction_offset_eV": -0.56, "work_of_separation_J_per_m2": null, "shortest_distance_across_A": 1.69, "interface_dipole_eV": null, "alignment": "staggered (type II), with the lower conduction edge in BiAlO₃ and the higher valence edge in SiC"}, "standard_errors": {"work_of_separation_J_per_m2": null, "valence_offset_eV": 0.01, "conduction_offset_eV": 0.01, "interface_dipole_eV": null, "shortest_distance_across_A": 0.01}, "definitions": {"valence_offset_eV": "The film's valence edge less the substrate's.", "conduction_offset_eV": "The film's conduction edge less the substrate's.", "work_of_separation_J_per_m2": "The energy to part the interface into two relaxed slabs, with the film still strained.", "shortest_distance_across_A": "The shortest distance between an atom of the substrate and one of the film.", "interface_dipole_eV": "How far joining raises the film's levels against the substrate's, from where a common vacuum level puts them.", "standard_errors": "Rough allowances for tied endings, a field in a slab, charge in r²SCAN's bands or a semimetal's gap on the k-mesh. They aren't statistical, and leave out the method's own error."}, "search": ["SiC ends, before relaxing and in one cell of its face, in SiC, SiC at 1.5 Å", "BiAlO₃ ends, before relaxing and in one cell of its face, in O₂, Bi₂Al₂O at 1.2 Å, O at 1.5 Å, O₄ at 2.6 Å (the cut goes through a plane of O₄, and leaves it partly filled, with O₂)"], "other_endings": null, "bonding": "shortest distance across 1.69 Å (O–Si, the film's atom first); contacts within 1.17 times their covalent radii and 0.7 Å of both atoms' shortest: O–Si 7.5 per nm² at 1.69–1.76 Å, Al–C 2.5 per nm² at 2.23 Å, Bi–C 2.5 per nm² at 2.36 Å", "structure": {"cell_A": [[3.076, 4.35, 0.0], [-6.152, 4.35, 0.0], [0.0, 0.0, 50.4]], "symbols": "Si C Si C Si C Si C Si C Si C Si C Si C Si C Si C Si C Si C Si C Si C Si C Si C Si C Si C Si C Si C Si C Si C Si C Si C Si C Si C Si C Si C Si C Si C Si C Si C Si C Si C Si C Si C O O O Bi Bi Al Al O O O O O O Bi Bi Al Al O O O O O O Bi Bi Al Al O O O O O O Bi Bi Al Al O O O O O O Bi Bi Al Al O O O O O O Bi Bi Al Al O O O O O O Bi Bi Al Al O O O", "substrate_atoms": 72, "positions_from_the_learned_potential_A": [[-1.54, 6.3, 7.29], [-3.08, 5.48, 7.05], [-3.08, 4.35, 8.52], [-4.62, 3.29, 8.55], [-1.54, 6.52, 10.13], [-3.08, 5.43, 10.1], [-3.08, 4.35, 11.64], [-4.62, 3.27, 11.64], [-1.54, 6.53, 13.18], [-3.08, 5.44, 13.18], [-3.08, 4.35, 14.72], [-1.54, 7.61, 14.72], [-1.54, 6.53, 16.25], [-3.08, 5.44, 16.25], [-3.08, 4.35, 17.79], [-1.54, 7.61, 17.79], [-1.53, 6.52, 19.33], [-3.07, 5.44, 19.33], [-3.08, 4.35, 20.87], [-4.61, 3.26, 20.85], [-1.52, 6.51, 22.4], [-3.07, 5.46, 22.42], [-3.06, 4.29, 23.87], [-4.6, 3.31, 23.79], [-4.62, 6.3, 7.29], [-0.0, 1.13, 7.05], [-0.0, 0.0, 8.52], [1.54, 3.29, 8.55], [-4.62, 6.52, 10.13], [-0.0, 1.08, 10.1], [-0.0, 0.0, 11.64], [1.54, 3.27, 11.64], [-4.61, 6.53, 13.18], [0.0, 1.09, 13.18], [-6.15, 4.35, 14.72], [1.54, 3.26, 14.72], [1.54, 2.18, 16.25], [0.0, 1.09, 16.25], [-6.15, 4.35, 17.79], [1.54, 3.26, 17.79], [-4.61, 6.53, 19.34], [0.0, 1.1, 19.31], [-6.14, 4.36, 20.84], [1.55, 3.27, 20.88], [1.55, 2.21, 22.47], [0.0, 1.13, 22.35], [-3.03, 8.66, 23.76], [1.57, 3.31, 24.06], [-1.54, 1.95, 7.29], [-0.0, 5.48, 7.05], [-0.0, 4.35, 8.52], [-1.54, 3.29, 8.55], [-1.54, 2.17, 10.13], [-0.0, 5.43, 10.1], [-0.0, 4.35, 11.64], [-1.54, 3.27, 11.64], [-1.54, 2.18, 13.18], [0.0, 5.44, 13.18], [0.0, 4.35, 14.72], [-1.54, 3.26, 14.72], [-1.54, 2.18, 16.25], [0.0, 5.44, 16.25], [0.0, 4.35, 17.79], [-1.54, 3.26, 17.79], [-1.54, 2.18, 19.34], [-0.0, 5.43, 19.32], [-0.0, 4.33, 20.85], [-1.55, 3.26, 20.88], [-1.57, 2.15, 22.44], [-0.01, 5.4, 22.37], [-0.06, 4.24, 23.85], [-1.58, 3.19, 23.98], [-3.7, 7.81, 43.32], [-2.56, 3.1, 43.35], [-0.11, 3.05, 42.53], [-1.57, 1.34, 42.51], [-1.77, 7.6, 42.37], [-1.68, 4.18, 42.17], [1.55, 2.35, 42.19], [-2.93, 5.57, 42.17], [-5.49, 5.26, 41.26], [-0.49, 5.27, 41.14], [-2.1, 3.2, 40.73], [2.07, 3.13, 40.66], [-1.63, 7.42, 39.9], [-3.11, 5.68, 39.57], [-0.06, 3.51, 39.59], [3.06, 4.35, 39.64], [-0.01, 6.51, 39.62], [1.49, 5.32, 39.35], [-0.98, 5.29, 38.44], [-5.18, 5.28, 38.36], [-3.61, 7.45, 38.15], [-2.52, 3.11, 38.1], [-0.08, 3.1, 37.14], [-1.58, 1.33, 36.91], [-4.66, 3.51, 36.91], [-1.57, 4.33, 36.91], [1.5, 2.15, 36.91], [-3.16, 5.28, 36.68], [0.56, 0.93, 35.72], [-0.59, 5.28, 35.64], [-2.13, 3.1, 35.5], [2.1, 3.11, 35.41], [-1.62, 7.45, 34.45], [-3.12, 5.68, 34.23], [-0.04, 3.51, 34.22], [3.04, 4.33, 34.22], [-0.04, 6.5, 34.22], [1.46, 5.28, 33.99], [-0.98, 5.28, 33.03], [-5.2, 5.28, 32.95], [-3.66, 7.45, 32.81], [-2.52, 3.11, 32.72], [-0.08, 3.1, 31.77], [-1.58, 1.33, 31.54], [-4.66, 3.51, 31.53], [-1.57, 4.33, 31.53], [1.5, 2.15, 31.53], [-3.16, 5.28, 31.31], [0.58, 0.95, 30.31], [-0.58, 5.28, 30.26], [-2.14, 3.1, 30.1], [2.1, 3.11, 29.98], [-1.63, 7.46, 29.08], [-3.18, 5.62, 28.88], [-0.01, 3.46, 28.93], [-3.06, 8.68, 28.81], [-0.06, 6.5, 28.86], [1.47, 5.25, 28.59], [-1.04, 5.33, 27.68], [-5.11, 5.25, 27.55], [-3.64, 7.36, 27.23], [-2.51, 3.14, 27.32], [-0.08, 3.1, 26.54], [-1.54, 1.33, 26.22], [-1.58, 7.56, 26.19], [-1.48, 4.29, 26.25], [1.41, 2.17, 25.99], [-3.07, 5.07, 25.45], [0.4, 0.85, 25.13], [-0.43, 5.28, 25.12]], "relaxed_positions_A": [[-1.54, 6.3, 7.29], [-3.08, 5.48, 7.05], [-3.08, 4.35, 8.52], [-4.62, 3.29, 8.55], [-1.54, 6.52, 10.13], [-3.08, 5.43, 10.1], [-3.08, 4.35, 11.64], [-4.62, 3.27, 11.64], [-1.54, 6.53, 13.18], [-3.08, 5.44, 13.18], [-3.08, 4.35, 14.72], [-1.54, 7.61, 14.72], [-1.54, 6.53, 16.25], [-3.08, 5.44, 16.25], [-3.08, 4.35, 17.79], [-1.54, 7.61, 17.79], [-1.54, 6.53, 19.33], [-3.07, 5.44, 19.34], [-3.08, 4.35, 20.88], [-4.61, 3.26, 20.86], [-1.52, 6.51, 22.41], [-3.07, 5.47, 22.44], [-3.06, 4.3, 23.88], [-4.6, 3.32, 23.82], [-4.62, 6.3, 7.29], [-0.0, 1.13, 7.05], [-0.0, 0.0, 8.52], [1.54, 3.29, 8.55], [-4.62, 6.52, 10.13], [-0.0, 1.08, 10.1], [-0.0, 0.0, 11.64], [1.54, 3.27, 11.64], [-4.61, 6.53, 13.18], [0.0, 1.09, 13.18], [-6.15, 4.35, 14.72], [1.54, 3.26, 14.72], [1.54, 2.18, 16.25], [0.0, 1.09, 16.25], [-6.15, 4.35, 17.79], [1.54, 3.26, 17.79], [-4.61, 6.53, 19.34], [0.0, 1.1, 19.32], [-6.14, 4.36, 20.85], [1.55, 3.27, 20.89], [1.55, 2.22, 22.48], [0.0, 1.14, 22.37], [-3.02, 8.68, 23.78], [1.57, 3.34, 24.09], [-1.54, 1.95, 7.29], [-0.0, 5.48, 7.05], [-0.0, 4.35, 8.52], [-1.54, 3.29, 8.55], [-1.54, 2.17, 10.13], [-0.0, 5.43, 10.1], [-0.0, 4.35, 11.64], [-1.54, 3.27, 11.64], [-1.54, 2.18, 13.18], [0.0, 5.44, 13.18], [0.0, 4.35, 14.72], [-1.54, 3.26, 14.72], [-1.54, 2.18, 16.25], [0.0, 5.44, 16.25], [0.0, 4.35, 17.79], [-1.54, 3.26, 17.79], [-1.55, 2.17, 19.34], [-0.0, 5.43, 19.33], [-0.0, 4.33, 20.85], [-1.55, 3.25, 20.89], [-1.57, 2.14, 22.44], [-0.01, 5.39, 22.38], [-0.07, 4.26, 23.87], [-1.58, 3.18, 24.0], [-3.73, 7.81, 43.34], [-2.59, 3.09, 43.37], [-0.14, 3.05, 42.55], [-1.6, 1.33, 42.54], [-1.8, 7.6, 42.39], [-1.7, 4.18, 42.19], [1.52, 2.35, 42.22], [-2.95, 5.57, 42.2], [-5.52, 5.26, 41.28], [-0.52, 5.27, 41.16], [-2.13, 3.19, 40.75], [2.04, 3.13, 40.68], [-1.66, 7.42, 39.93], [-3.14, 5.68, 39.59], [-0.09, 3.5, 39.61], [3.04, 4.35, 39.66], [-0.04, 6.5, 39.64], [1.47, 5.31, 39.37], [-1.01, 5.28, 38.46], [-5.2, 5.28, 38.38], [-3.64, 7.45, 38.17], [-2.54, 3.1, 38.12], [-0.11, 3.1, 37.16], [-1.61, 1.33, 36.94], [-4.68, 3.5, 36.93], [-1.6, 4.32, 36.93], [1.48, 2.15, 36.93], [-3.19, 5.28, 36.71], [0.53, 0.93, 35.75], [-0.61, 5.27, 35.66], [-2.15, 3.09, 35.52], [2.07, 3.1, 35.44], [-1.65, 7.45, 34.48], [-3.15, 5.68, 34.25], [-0.07, 3.5, 34.24], [3.01, 4.32, 34.25], [-0.06, 6.5, 34.24], [1.43, 5.28, 34.02], [-1.01, 5.28, 33.06], [-5.23, 5.27, 32.97], [-3.69, 7.44, 32.83], [-2.54, 3.1, 32.75], [-0.11, 3.1, 31.79], [-1.61, 1.33, 31.56], [-4.68, 3.5, 31.56], [-1.6, 4.32, 31.56], [1.48, 2.15, 31.56], [-3.19, 5.28, 31.33], [0.53, 0.94, 30.37], [-0.59, 5.28, 30.31], [-2.15, 3.09, 30.14], [2.07, 3.09, 30.01], [-1.64, 7.49, 29.14], [-3.21, 5.63, 28.88], [-0.01, 3.48, 28.92], [-3.08, 8.69, 28.83], [-0.08, 6.5, 28.89], [1.44, 5.24, 28.63], [-1.07, 5.35, 27.72], [-5.13, 5.3, 27.62], [-3.64, 7.37, 27.27], [-2.52, 3.16, 27.34], [-0.08, 3.14, 26.57], [-1.56, 1.39, 26.16], [-1.59, 7.57, 26.17], [-1.49, 4.33, 26.3], [1.4, 2.2, 26.01], [-3.07, 5.06, 25.48], [0.42, 0.87, 25.17], [-0.46, 5.3, 25.14]], "largest_force_eV_per_A": 0.044}, "notes_on_the_results": {"warnings": ["Alone, the slab of SiC has states deep in its gap, as a face that isn't fully reconstructed does. Its bare levels, the dipole and the work may therefore be far from a real surface's, and so may the line-up where the crystals hardly bond.", "BiAlO₃'s bare levels, and so the dipole, are those of its partly filled plane, and may be far from a real surface's. So may the line-up, where the crystals hardly bond.", "The comparison with measurements had no search of the whole zone, and took every spin–orbit shift from r²SCAN, so it doesn't test how the edges of BiAlO₃ are found here.", "Another pair of endings ties with the first, in this ranking or in the potential's alone, so its values could have come first."], "why_null": "Values of bare_ionisation_energy_eV, bare_electron_affinity_eV, work_of_separation_J_per_m2, interface_dipole_eV and other_endings that aren't known to be sound are left out."}, "run_times": ["structure search with the learned potential PET-MAD and D3 (142 atoms): 973 s on 16 vCPUs (AMD EPYC).", "r²SCAN+rVV10 potentials and edges of a bulk crystal in our DFT code, 2 runs (2 to 10 atoms): 5 to 6 s each on 16 vCPUs (AMD EPYC, Intel Xeon).", "HSE06 band edges of a bulk crystal in our DFT code, 2 runs (2 to 10 atoms): 8 to 10 s each on 16 vCPUs (AMD EPYC, Intel Xeon).", "r²SCAN+rVV10 relaxation of a slab in our DFT code, 7 runs (70 to 142 atoms): 46 to 1,090 s each on 16 vCPUs (Intel Xeon).", "r²SCAN+rVV10 single point of a slab in our DFT code, 7 runs (70 to 142 atoms): 28 to 228 s each on 16 vCPUs (AMD EPYC, Intel Xeon).", "HSE06 band edges of SiC, at listed points and over the zone, in our DFT code (2 atoms): 7 s on 16 vCPUs (Intel Xeon).", "HSE06 band edges of BiAlO₃, at listed points and over the zone, in our DFT code (10 atoms): 27 s on 16 vCPUs (AMD EPYC).", "HSE06 band edges of BiAlO₃ over the zone, without and with spin–orbit coupling, each started from r²SCAN, in our DFT code (10 atoms): 549 s on 16 vCPUs (Intel Xeon)."]}